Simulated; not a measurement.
{"series": "Paramagnetic pairs with Sc on a site of Zr in monoclinic ZrO₂, at the charge +2", "what_changes": "its partner (a small v is a vacancy)", "about": "These values are gathered from the members' own records, and the series may have further members that aren't given here. A pair of members is compared in the methods that have both. The methods disagree on it if two put it in opposite orders, each by more than any stated margin, and it's otherwise too close to tell if one is within that margin. Signs are counted likewise. A percentage is null where the mean size is within the margin. Agreement between methods doesn't show that they're right.", "quantities": [{"quantity": "the principal hyperfine coupling of ¹⁷O, for the shell and along the axis where it's largest in HSE06, in MHz", "methods_and_checks": ["These are calculated by DFT in VASP, in HSE06, a dielectric-dependent PBE0, r²SCAN and PBEsol, all at HSE06's static structure, with no spin–orbit coupling. Even in the hybrids, a small isotropic part can be off by tens of per cent or more for that reason, as each record's tests on radicals show. Each cell has one k-point. For the same spin density a coupling goes as 1/S. Against measured couplings, HSE06's median error in size was 7% for nuclei other than transition-metal guests' own, which passed our check, and 39% for those, which missed it: d³ and d⁵ ions were too small, and the d⁷ and d⁸ ions of Co, Ni and Cu too large."], "members": [{"member": "Ta_Zr, S = 1", "note": "a small coupling of Zr is rough", "HSE06": -146.0, "DD-PBE0": -141.0, "r²SCAN": -156.0, "PBEsol": -94.5}, {"member": "v_O, S = 1/2", "note": "on site 2 of O's 2 kinds (3 Zr at a mean 2.09 Å in the crystal); a small coupling of Zr is rough", "HSE06": -280.0, "DD-PBE0": -269.0, "r²SCAN": -295.0, "PBEsol": -188.0}], "agreement": {"margin": 1.0, "all methods": {"on_each_member's_sign": {"agree": 2, "disagree": 0}, "on_each_pair's_order": {"agree": 1, "disagree": 0}}, "DD-PBE0 against HSE06": {"on_each_member's_sign": {"agree": 2, "disagree": 0}, "on_each_pair's_order": {"agree": 1, "disagree": 0}, "mean_difference": 8.0, "mean_absolute_difference_as_percent_of_the_mean_size": 3.8, "mean_absolute_difference_in_changes_between_members_as_percent_of_their_mean_size": 4.5}, "r²SCAN against HSE06": {"on_each_member's_sign": {"agree": 2, "disagree": 0}, "on_each_pair's_order": {"agree": 1, "disagree": 0}, "mean_difference": -12.5, "mean_absolute_difference_as_percent_of_the_mean_size": 5.9, "mean_absolute_difference_in_changes_between_members_as_percent_of_their_mean_size": 3.7}, "PBEsol against HSE06": {"on_each_member's_sign": {"agree": 2, "disagree": 0}, "on_each_pair's_order": {"agree": 1, "disagree": 0}, "mean_difference": 71.8, "mean_absolute_difference_as_percent_of_the_mean_size": 33.7, "mean_absolute_difference_in_changes_between_members_as_percent_of_their_mean_size": 30.2}}}, {"quantity": "the principal hyperfine coupling of ⁹¹Zr, for the shell and along the axis where it's largest in HSE06, in MHz", "methods_and_checks": ["These are calculated by DFT in VASP, in HSE06, a dielectric-dependent PBE0, r²SCAN and PBEsol, all at HSE06's static structure, with no spin–orbit coupling. Even in the hybrids, a small isotropic part can be off by tens of per cent or more for that reason, as each record's tests on radicals show. Each cell has one k-point. For the same spin density a coupling goes as 1/S. Against measured couplings, HSE06's median error in size was 7% for nuclei other than transition-metal guests' own, which passed our check, and 39% for those, which missed it: d³ and d⁵ ions were too small, and the d⁷ and d⁸ ions of Co, Ni and Cu too large."], "members": [{"member": "Ta_Zr, S = 1", "note": "a small coupling of Zr is rough", "HSE06": 10.1, "DD-PBE0": 9.64, "r²SCAN": 9.35, "PBEsol": 7.93}, {"member": "v_O, S = 1/2", "note": "on site 2 of O's 2 kinds (3 Zr at a mean 2.09 Å in the crystal); a small coupling of Zr is rough", "HSE06": 8.83, "DD-PBE0": 8.68, "r²SCAN": 8.16, "PBEsol": 7.45}], "agreement": {"margin": 1.0, "all methods": {"on_each_member's_sign": {"agree": 2, "disagree": 0}, "on_each_pair's_order": {"agree": 0, "disagree": 0, "too_close_to_tell": 1}}, "DD-PBE0 against HSE06": {"on_each_member's_sign": {"agree": 2, "disagree": 0}, "on_each_pair's_order": {"agree": 0, "disagree": 0, "too_close_to_tell": 1}, "mean_difference": -0.305, "mean_absolute_difference_as_percent_of_the_mean_size": 3.2, "mean_absolute_difference_in_changes_between_members_as_percent_of_their_mean_size": 24.4}, "r²SCAN against HSE06": {"on_each_member's_sign": {"agree": 2, "disagree": 0}, "on_each_pair's_order": {"agree": 1, "disagree": 0}, "mean_difference": -0.71, "mean_absolute_difference_as_percent_of_the_mean_size": 7.5, "mean_absolute_difference_in_changes_between_members_as_percent_of_their_mean_size": 6.3}, "PBEsol against HSE06": {"on_each_member's_sign": {"agree": 2, "disagree": 0}, "on_each_pair's_order": {"agree": 0, "disagree": 0, "too_close_to_tell": 1}, "mean_difference": -1.77, "mean_absolute_difference_as_percent_of_the_mean_size": 18.8, "mean_absolute_difference_in_changes_between_members_as_percent_of_their_mean_size": 62.2}}}]}